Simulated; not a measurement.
{"material": "Fm-3m PbSe(100) on Fm-3m Ar(111)", "family": "junctions of semiconductors and insulators", "design": {"substrate": "Ar", "film": "PbSe", "fit": 1}, "method": "One abrupt interface between two stoichiometric slabs in vacuum, at 0 K, with the film strained to the substrate. Indices are on the axes of each space group's standard setting. Each crystal was relaxed beforehand in r²SCAN+rVV10 in VASP. The learned potential PET-MAD ranked its faces and endings, and with D3 chose the arrangement, and but for magnetic metals and some other magnets set the film's thinning and inner displacements and each slab's far face, which DFT holds as they are. r²SCAN+rVV10 in our DFT code (PAW, 480 eV, dipole correction) relaxed up to 6 Å on each side of the interface, and the same atoms of each slab alone, for up to three pairs of endings. The values are those of the pair with the highest work of separation less the cost of its two cuts, which is the potential's less what the bare slabs gain in DFT. Band edges are those of the unstrained bulk crystals in HSE06, plus any spin–orbit shift, lined up by the atoms' potentials in each slab's middle, and followed to the interface along any field there. The spin–orbit shifts of PbSe are HSE06's own, on that build. They're how far the whole zone's edges move, against the mean potential, when the coupling is turned on.", "check_against_measurements": {"summary": "The valence offsets were compared with published measurements on 103 pairs, whatever face was measured, and the conduction offsets on 40, many of them derived from measured gaps. They were 0.91 and 0.93 eV off (root mean square). Half of the valence offsets were within 0.38 eV, but 19 missed by over 1 eV, and the worst by 3.9 eV. Sorted afterwards, those with a face that is said to be made neutral by a partly filled plane, or with a warning of a field, did no better than predicting no change, and those with a gap of over 6 eV were about 1.2 eV off. The work and the dipole are unchecked. About a fifth of the library was added after this comparison: most of its magnets, ordered alloys and semimetals, every crystal of over 24 atoms, and those with Pr, Nd or a noble gas.", "properties": {"valence offset": {"bar": "missed, with a mean error in a change of 0.92 eV, against a bar of 0.35 and 1.76 for predicting no change", "least_change_taken_as_resolved": "0.95 eV"}, "conduction offset": {"bar": "missed, with a mean error in a change of 0.70 eV, against a bar of 0.35 and 1.42 for predicting no change", "least_change_taken_as_resolved": "0.95 eV"}}}, "known_limit": "Our DFT code often warns that a k-mesh, which is shifted off Γ, lacks the crystal's symmetry. For 107 bulk crystals with that warning, the HSE06 gaps were within 0.1 eV of VASP's. Its effect on the slabs is untested.", "warnings": ["Nothing tests how far the two crystals would react in time, or whether this interface could be grown. Other faces, endings or oxygen contents can give very different values."], "caution": "Some of these results are doubtful; see the notes after them.", "substrate": {"formula": "Ar", "space_group": "Fm-3m", "lattice_lengths_A": [5.176, 5.176, 5.176], "face": "(111)", "cells_in_the_ending": 1, "outer_planes_before_relaxing": "Ar, Ar at 3.0 Å", "hse06_gap_eV": 10.41, "r2scan_rvv10_gap_without_spin_orbit_coupling_eV": 9.53, "spin_orbit_coupling_included": false, "bare_ionisation_energy_eV": 10.9, "bare_electron_affinity_eV": 0.49}, "film": {"formula": "PbSe", "space_group": "Fm-3m", "lattice_lengths_A": [6.145, 6.145, 6.145], "face": "(100)", "cells_in_the_ending": 1, "outer_planes_before_relaxing": "PbSe, PbSe at 3.1 Å", "on_the_relaxed_bare_face": "each element's outermost atom lies at a depth of 0.0 Å for Se and 0.1 Å for Pb", "note": "The lattice lengths are the unstrained crystal's, and the bare levels the strained film's.", "hse06_gap_eV": 0.15, "r2scan_rvv10_gap_without_spin_orbit_coupling_eV": 0.57, "spin_orbit_coupling_included": true, "bare_ionisation_energy_eV": 4.56, "bare_electron_affinity_eV": 4.4}, "fit": "3 cells of PbSe(100) on 5 of Ar(111), with [001] along [1-21], in 58.0 Å² and 83 atoms; the film is strained by +3.2% and −0.7% in the plane and −0.1% along its normal", "values": {"valence_offset_eV": 6.49, "conduction_offset_eV": -3.76, "work_of_separation_J_per_m2": 0.16, "shortest_distance_across_A": 3.95, "interface_dipole_eV": 0.15, "alignment": "straddling (type I), with the lower conduction edge in PbSe and the higher valence edge in PbSe"}, "standard_errors": {}, "definitions": {"valence_offset_eV": "The film's valence edge less the substrate's.", "conduction_offset_eV": "The film's conduction edge less the substrate's.", "work_of_separation_J_per_m2": "The energy to part the interface into two relaxed slabs, with the film still strained.", "shortest_distance_across_A": "The shortest distance between an atom of the substrate and one of the film.", "interface_dipole_eV": "How far joining raises the film's levels against the substrate's, from where a common vacuum level puts them."}, "search": ["the learned potential PET-MAD, with D3's dispersion, relaxed 32 placings, and has a work of separation of 0.11 J/m² for this one", "PbSe ends, before relaxing and in one cell of its face, in PbSe, PbSe at 3.1 Å"], "other_endings": [], "bonding": "shortest distance across 3.95 Å (Pb–Ar, the film's atom first); contacts within 1.17 times their covalent radii and 0.7 Å of both atoms' shortest: none", "structure": {"cell_A": [[0.0, 6.34, 0.0], [-9.151, -3.17, 0.0], [0.0, 0.0, 57.6]], "symbols": "Ar Ar Ar Ar Ar Ar Ar Ar Ar Ar Ar Ar Ar Ar Ar Ar Ar Ar Ar Ar Ar Ar Ar Ar Ar Ar Ar Ar Ar Ar Ar Ar Ar Ar Ar Pb Se Pb Se Pb Se Pb Se Pb Se Pb Se Pb Se Pb Se Pb Se Pb Se Pb Se Pb Se Pb Se Pb Se Pb Se Pb Se Pb Se Pb Se Pb Se Pb Se Pb Se Pb Se Pb Se Pb Se", "substrate_atoms": 35, "positions_from_the_learned_potential_A": [[-7.35, -0.01, 7.02], [-5.53, 1.04, 10.11], [-7.32, 2.11, 13.25], [-7.32, -0.0, 16.24], [-5.49, 1.06, 19.23], [-7.0, 1.51, 22.45], [-6.92, -0.54, 25.46], [-3.69, -0.01, 7.02], [-1.87, 1.04, 10.11], [-3.66, 2.11, 13.25], [-3.66, -0.0, 16.24], [-1.83, 1.06, 19.23], [-3.33, 1.5, 22.5], [-3.28, -0.52, 25.56], [-5.52, 3.16, 7.02], [-3.7, 4.21, 10.11], [-5.49, -1.06, 13.25], [-5.49, 3.17, 16.24], [-3.66, 4.23, 19.23], [-5.15, -1.66, 22.48], [-5.15, 2.61, 25.47], [-0.03, 6.33, 7.02], [-7.36, -2.13, 10.11], [0.0, 2.11, 13.25], [0.0, 0.0, 16.24], [-7.32, -2.11, 19.23], [-8.83, -1.66, 22.5], [-8.79, 2.67, 25.57], [-1.86, 3.16, 7.02], [-0.04, 4.21, 10.11], [-1.83, 5.28, 13.25], [-1.83, 3.17, 16.24], [0.0, 4.23, 19.23], [-1.5, 4.68, 22.5], [-1.46, 2.69, 25.51], [-7.66, 1.22, 50.55], [-7.65, -2.21, 50.58], [-7.66, -2.09, 47.68], [-7.65, 1.04, 47.67], [-7.66, 1.1, 44.49], [-7.66, -2.07, 44.49], [-7.66, -2.07, 41.42], [-7.66, 1.1, 41.42], [-7.66, 1.1, 38.35], [-7.66, -2.07, 38.35], [-7.66, -2.07, 35.28], [-7.66, 1.1, 35.28], [-7.66, 1.07, 32.08], [-7.66, -2.11, 32.1], [-7.66, -1.94, 29.22], [-7.66, 0.98, 29.18], [-4.61, 4.39, 50.55], [-4.6, 0.96, 50.58], [-4.61, 1.08, 47.68], [-4.6, 4.21, 47.67], [-4.61, 4.27, 44.49], [-4.61, 1.1, 44.49], [-4.61, 1.1, 41.42], [-4.61, 4.27, 41.42], [-4.61, 4.27, 38.35], [-4.61, 1.1, 38.35], [-4.61, 1.1, 35.28], [-4.61, 4.27, 35.28], [-4.6, 4.24, 32.08], [-4.6, 1.05, 32.1], [-4.61, 1.23, 29.22], [-4.6, 4.14, 29.18], [-1.56, 1.22, 50.55], [-1.55, 4.13, 50.58], [-1.55, 4.25, 47.68], [-1.55, 1.04, 47.67], [-1.56, 1.1, 44.49], [-1.56, 4.27, 44.49], [-1.56, 4.27, 41.42], [-1.56, 1.1, 41.42], [-1.56, 1.1, 38.35], [-1.56, 4.27, 38.35], [-1.56, 4.27, 35.28], [-1.56, 1.1, 35.28], [-1.56, 1.07, 32.08], [-1.55, 4.22, 32.1], [-1.56, 4.41, 29.22], [-1.56, 0.97, 29.19]], "relaxed_positions_A": [[-7.35, -0.01, 7.02], [-5.53, 1.04, 10.11], [-7.32, 2.11, 13.25], [-7.32, 0.0, 16.24], [-5.49, 1.06, 19.23], [-7.04, 1.54, 22.46], [-6.94, -0.56, 25.52], [-3.69, -0.01, 7.02], [-1.87, 1.04, 10.11], [-3.66, 2.11, 13.25], [-3.66, 0.0, 16.24], [-1.83, 1.06, 19.23], [-3.37, 1.53, 22.48], [-3.29, -0.52, 25.61], [-5.52, 3.16, 7.02], [-3.7, 4.21, 10.11], [-5.49, -1.06, 13.25], [-5.49, 3.17, 16.24], [-3.66, 4.23, 19.23], [-5.19, -1.63, 22.46], [-5.15, 2.6, 25.51], [-0.03, 6.33, 7.02], [-7.36, -2.13, 10.11], [0.0, 2.11, 13.25], [0.0, 0.0, 16.24], [-7.32, -2.11, 19.23], [-8.86, -1.64, 22.48], [-8.8, 2.66, 25.61], [-1.86, 3.16, 7.02], [-0.04, 4.21, 10.11], [-1.83, 5.28, 13.25], [-1.83, 3.17, 16.24], [0.0, 4.23, 19.23], [-1.54, 4.71, 22.49], [-1.46, 2.68, 25.55], [-7.66, 1.18, 50.49], [-7.65, -2.25, 50.52], [-7.65, -2.13, 47.62], [-7.65, 1.0, 47.61], [-7.65, 1.06, 44.43], [-7.65, -2.11, 44.43], [-7.65, -2.11, 41.36], [-7.65, 1.06, 41.36], [-7.65, 1.06, 38.29], [-7.65, -2.11, 38.29], [-7.65, -2.11, 35.22], [-7.65, 1.06, 35.22], [-7.66, 1.1, 32.05], [-7.66, -2.13, 32.07], [-7.65, -1.95, 29.18], [-7.66, 0.98, 29.13], [-4.61, 4.35, 50.49], [-4.6, 0.92, 50.52], [-4.6, 1.04, 47.62], [-4.6, 4.17, 47.61], [-4.6, 4.23, 44.43], [-4.6, 1.06, 44.43], [-4.6, 1.06, 41.36], [-4.6, 4.23, 41.36], [-4.6, 4.23, 38.29], [-4.6, 1.06, 38.29], [-4.6, 1.06, 35.22], [-4.6, 4.23, 35.22], [-4.61, 4.27, 32.05], [-4.61, 1.04, 32.07], [-4.6, 1.22, 29.18], [-4.61, 4.16, 29.13], [-1.56, 1.18, 50.49], [-1.55, 4.09, 50.52], [-1.55, 4.21, 47.62], [-1.55, 1.0, 47.61], [-1.55, 1.06, 44.43], [-1.55, 4.23, 44.43], [-1.55, 4.23, 41.36], [-1.55, 1.06, 41.36], [-1.55, 1.06, 38.29], [-1.55, 4.23, 38.29], [-1.55, 4.23, 35.22], [-1.55, 1.06, 35.22], [-1.55, 1.1, 32.05], [-1.56, 4.21, 32.07], [-1.55, 4.39, 29.18], [-1.56, 0.98, 29.13]], "largest_force_eV_per_A": 0.022}, "notes_on_the_results": {"warnings": ["Spin–orbit coupling may close or invert PbSe's gap, so its edges may be out by a few tenths of an eV.", "The comparison with measurements had no search of the whole zone, and took every spin–orbit shift from r²SCAN, so it doesn't test how the edges of PbSe are found here."]}, "run_times": ["structure search with the learned potential PET-MAD and D3 (83 atoms): 117 s on 16 vCPUs (AMD EPYC).", "r²SCAN+rVV10 potentials and edges of a bulk crystal in our DFT code, 2 runs (1 to 2 atoms): 4 to 9 s each on 16 vCPUs (AMD EPYC, Intel Xeon).", "HSE06 band edges of a bulk crystal in our DFT code, 2 runs (1 to 2 atoms): 5 to 6 s each on 16 vCPUs (AMD EPYC).", "r²SCAN+rVV10 relaxation of a slab in our DFT code, 3 runs (35 to 83 atoms): 27 to 239 s each on 16 vCPUs (AMD EPYC, Intel Xeon).", "r²SCAN+rVV10 single point of a slab in our DFT code, 3 runs (35 to 83 atoms): 20 to 93 s each on 16 vCPUs (AMD EPYC, Intel Xeon).", "HSE06 band edges of Ar, at listed points and over the zone, in our DFT code (1 atoms): 7 s on 16 vCPUs (AMD EPYC).", "HSE06 band edges of PbSe, at listed points and over the zone, in our DFT code (2 atoms): 9 s on 16 vCPUs (Intel Xeon).", "HSE06 band edges of PbSe over the zone, without and with spin–orbit coupling, each started from r²SCAN, in our DFT code (2 atoms): 41 s on 16 vCPUs (Intel Xeon)."]}